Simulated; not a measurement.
{"material": "Pnna GeAsSe(001) on Fm-3m SnTe(100)", "family": "junctions of semiconductors and insulators", "design": {"substrate": "SnTe", "film": "GeAsSe", "fit": 1}, "method": "One abrupt interface between two stoichiometric slabs in vacuum, at 0 K, with the film strained to the substrate. Indices are on the axes of each space group's standard setting. Each crystal was relaxed beforehand in r²SCAN+rVV10 in VASP. The learned potential PET-MAD ranked its faces and endings, and with D3 chose the arrangement, and but for magnetic metals and some other magnets set the film's thinning and inner displacements and each slab's far face, which DFT holds as they are. r²SCAN+rVV10 in our DFT code (PAW, 480 eV, dipole correction) relaxed up to 6 Å on each side of the interface, and the same atoms of each slab alone, for up to three pairs of endings. The values are those of the pair with the highest work of separation less the cost of its two cuts, which is the potential's less what the bare slabs gain in DFT. Band edges are those of the unstrained bulk crystals in HSE06, plus any spin–orbit shift, lined up by the atoms' potentials in each slab's middle, and followed to the interface along any field there. The spin–orbit shifts of SnTe are HSE06's own, on that build. They're how far the whole zone's edges move, against the mean potential, when the coupling is turned on. The spin–orbit shifts of GeAsSe are from r²SCAN in VASP.", "check_against_measurements": {"summary": "The valence offsets were compared with published measurements on 103 pairs, whatever face was measured, and the conduction offsets on 40, many of them derived from measured gaps. They were 0.91 and 0.93 eV off (root mean square). Half of the valence offsets were within 0.38 eV, but 19 missed by over 1 eV, and the worst by 3.9 eV. Sorted afterwards, those with a face that is said to be made neutral by a partly filled plane, or with a warning of a field, did no better than predicting no change, and those with a gap of over 6 eV were about 1.2 eV off. The work and the dipole are unchecked. About a fifth of the library was added after this comparison: most of its magnets, ordered alloys and semimetals, every crystal of over 24 atoms, and those with Pr, Nd or a noble gas.", "properties": {"valence offset": {"bar": "missed, with a mean error in a change of 0.92 eV, against a bar of 0.35 and 1.76 for predicting no change", "least_change_taken_as_resolved": "0.95 eV"}, "conduction offset": {"bar": "missed, with a mean error in a change of 0.70 eV, against a bar of 0.35 and 1.42 for predicting no change", "least_change_taken_as_resolved": "0.95 eV"}}}, "known_limit": "Our DFT code often warns that a k-mesh, which is shifted off Γ, lacks the crystal's symmetry. For 107 bulk crystals with that warning, the HSE06 gaps were within 0.1 eV of VASP's. Its effect on the slabs is untested.", "warnings": ["Nothing tests how far the two crystals would react in time, or whether this interface could be grown. Other faces, endings or oxygen contents can give very different values."], "caution": "Some of these results are doubtful; see the notes after them.", "substrate": {"formula": "SnTe", "space_group": "Fm-3m", "lattice_lengths_A": [6.337, 6.337, 6.337], "face": "(100)", "cells_in_the_ending": 1, "outer_planes_before_relaxing": "SnTe, SnTe at 3.2 Å", "on_the_relaxed_bare_face": "each element's outermost atom lies at a depth of 0.0 Å for Te and 0.1 Å for Sn", "hse06_gap_eV": null, "r2scan_rvv10_gap_without_spin_orbit_coupling_eV": 0.06, "spin_orbit_coupling_included": true, "bare_ionisation_energy_eV": null, "bare_electron_affinity_eV": null}, "film": {"formula": "GeAsSe", "space_group": "Pnna", "lattice_lengths_A": [5.091, 10.189, 11.843], "face": "(001)", "cells_in_the_ending": 1, "outer_planes_before_relaxing": "As₂Se₂, Ge₃ at 1.6 Å, Ge at 1.8 Å", "on_the_relaxed_bare_face": "each element's outermost atom lies at a depth of 0.0 Å for Se, 0.3 Å for As and 1.5 Å for Ge", "note": "The lattice lengths are the unstrained crystal's, and the bare levels the strained film's.", "hse06_gap_eV": 2.21, "r2scan_rvv10_gap_without_spin_orbit_coupling_eV": 1.83, "spin_orbit_coupling_included": true, "bare_ionisation_energy_eV": 5.96, "bare_electron_affinity_eV": 3.75}, "fit": "2 cells of GeAsSe(001) on 5 of SnTe(100), with [010] along [01-3], in 100.4 Å² and 166 atoms; the film is strained by −1.6% and −1.7% in the plane and +1.8% along its normal", "values": {"valence_offset_eV": null, "conduction_offset_eV": null, "work_of_separation_J_per_m2": 0.31, "shortest_distance_across_A": 3.39, "interface_dipole_eV": 0.0, "alignment": null}, "standard_errors": {"valence_offset_eV": null, "conduction_offset_eV": null, "interface_dipole_eV": 0.2}, "definitions": {"valence_offset_eV": "The film's valence edge less the substrate's.", "conduction_offset_eV": "The film's conduction edge less the substrate's.", "work_of_separation_J_per_m2": "The energy to part the interface into two relaxed slabs, with the film still strained.", "shortest_distance_across_A": "The shortest distance between an atom of the substrate and one of the film.", "interface_dipole_eV": "How far joining raises the film's levels against the substrate's, from where a common vacuum level puts them.", "standard_errors": "Rough allowances for tied endings, a field in a slab, charge in r²SCAN's bands or a semimetal's gap on the k-mesh. They aren't statistical, and leave out the method's own error."}, "search": ["the learned potential PET-MAD, with D3's dispersion, relaxed 32 placings, and has a work of separation of 0.32 J/m² for this one", "SnTe ends, before relaxing and in one cell of its face, in SnTe, SnTe at 3.2 Å", "GeAsSe ends, before relaxing and in one cell of its face, in As₂Se₂, Ge₃ at 1.6 Å, Ge at 1.8 Å"], "other_endings": [], "bonding": "shortest distance across 3.39 Å (Se–Sn, the film's atom first); contacts within 1.17 times their covalent radii and 0.7 Å of both atoms' shortest: none", "structure": {"cell_A": [[4.481, 8.962, 0.0], [-8.962, 4.481, 0.0], [0.0, 0.0, 57.6]], "symbols": "Sn Te Sn Te Sn Te Sn Te Sn Te Sn Te Sn Te Sn Te Sn Te Sn Te Sn Te Sn Te Sn Te Sn Te Sn Te Sn Te Sn Te Sn Te Sn Te Sn Te Sn Te Sn Te Sn Te Sn Te Sn Te Sn Te Sn Te Sn Te Sn Te Sn Te Sn Te Sn Te Sn Te Sn Te Sn Te Se Se As As Ge Ge Ge Ge As As Se Se Se Se As As Ge Ge Ge Ge As As Se Se Se Se As As Ge Ge Ge Ge As As Se Se Se Se As As Ge Ge Ge Ge As As Se Se Se Se As As Ge Ge Ge Ge As As Se Se Se Se As As Ge Ge Ge Ge As As Se Se Se Se As As Ge Ge Ge Ge As As Se Se Se Se As As Ge Ge Ge Ge As As Se Se", "substrate_atoms": 70, "positions_from_the_learned_potential_A": [[-4.48, 4.5, 7.06], [-2.25, 6.71, 6.95], [-2.25, 6.73, 9.98], [-4.5, 4.47, 10.04], [-4.48, 4.48, 13.28], [-2.24, 6.72, 13.28], [-2.24, 6.72, 16.44], [-4.48, 4.48, 16.44], [-4.48, 4.48, 19.61], [-2.24, 6.72, 19.61], [-2.23, 6.71, 22.9], [-4.46, 4.47, 22.86], [-4.58, 4.48, 25.89], [-2.19, 6.69, 25.89], [-4.48, 8.98, 7.06], [-2.25, 11.19, 6.95], [-2.25, 11.21, 9.98], [-4.5, 8.95, 10.04], [-4.48, 8.96, 13.28], [-2.24, 11.2, 13.28], [-2.24, 11.2, 16.44], [-4.48, 8.96, 16.44], [-4.48, 8.96, 19.61], [-2.24, 11.2, 19.61], [-2.23, 11.19, 22.9], [-4.46, 8.95, 22.88], [-4.6, 8.97, 25.93], [-2.2, 11.19, 25.87], [-0.0, 0.02, 7.06], [-6.73, 6.71, 6.95], [-6.73, 6.73, 9.98], [4.47, 8.95, 10.04], [0.0, 0.0, 13.28], [-6.72, 6.72, 13.28], [-6.72, 6.72, 16.44], [0.0, 0.0, 16.44], [0.0, 0.0, 19.61], [-6.72, 6.72, 19.61], [-6.72, 6.73, 22.9], [-4.46, 13.43, 22.86], [4.38, 8.96, 25.89], [-6.69, 6.72, 25.89], [-0.0, 4.5, 7.06], [2.23, 6.71, 6.95], [2.23, 6.73, 9.98], [-0.02, 4.47, 10.04], [0.0, 4.48, 13.28], [2.24, 6.72, 13.28], [2.24, 6.72, 16.44], [0.0, 4.48, 16.44], [0.0, 4.48, 19.61], [2.24, 6.72, 19.61], [2.24, 6.71, 22.9], [0.02, 4.47, 22.81], [-0.09, 4.46, 25.87], [2.25, 6.72, 25.91], [-0.0, 8.98, 7.06], [-2.25, 2.23, 6.95], [-2.25, 2.24, 9.98], [-0.02, 8.95, 10.04], [0.0, 8.96, 13.28], [-2.24, 2.24, 13.28], [-2.24, 2.24, 16.44], [0.0, 8.96, 16.44], [0.0, 8.96, 19.61], [-2.24, 2.24, 19.61], [-2.23, 2.24, 22.9], [0.02, 8.95, 22.86], [-0.12, 8.93, 25.9], [-2.2, 2.22, 25.9], [-1.63, 5.88, 50.64], [-1.39, 2.28, 50.65], [-4.81, 12.3, 50.39], [1.81, 7.07, 50.38], [-1.5, 4.08, 49.14], [-0.59, 0.82, 48.96], [2.06, 5.11, 48.96], [0.74, 8.57, 48.75], [-7.84, 6.27, 47.53], [0.34, 4.13, 47.53], [-0.77, 7.56, 47.26], [2.24, 9.57, 47.26], [-4.47, 12.91, 44.58], [1.46, 6.46, 44.58], [-1.91, 5.25, 44.35], [-1.11, 2.92, 44.34], [2.98, 7.44, 43.07], [-0.2, 6.23, 42.9], [-2.81, 1.93, 42.89], [0.73, 2.96, 42.72], [-0.43, 8.18, 41.45], [1.91, 8.95, 41.45], [-8.13, 5.64, 41.22], [0.63, 4.77, 41.22], [-1.61, 5.89, 38.54], [-1.41, 2.28, 38.54], [-4.82, 12.31, 38.32], [1.81, 7.06, 38.32], [-1.51, 4.08, 37.04], [-0.57, 0.81, 36.87], [2.04, 5.12, 36.87], [0.73, 8.56, 36.69], [-7.84, 6.28, 35.42], [0.34, 4.13, 35.42], [-0.78, 7.58, 35.19], [2.25, 9.55, 35.19], [-4.55, 12.91, 32.56], [1.43, 6.44, 32.42], [-1.89, 5.27, 32.2], [-1.12, 2.93, 32.21], [2.98, 7.45, 30.98], [-0.21, 6.22, 30.71], [-2.82, 1.94, 30.79], [0.75, 2.95, 30.64], [-0.42, 8.22, 29.32], [1.94, 8.96, 29.34], [-8.1, 5.58, 29.19], [0.68, 4.72, 29.07], [-6.11, 8.13, 50.64], [-5.87, 4.52, 50.65], [-0.33, 10.06, 50.39], [-2.68, 9.31, 50.38], [-5.98, 6.32, 49.14], [-5.07, 3.06, 48.96], [-2.42, 7.35, 48.96], [-3.74, 10.81, 48.75], [-3.36, 4.03, 47.53], [-4.14, 6.37, 47.53], [-5.25, 9.8, 47.26], [-2.24, 11.81, 47.26], [0.01, 10.67, 44.58], [-3.02, 8.7, 44.58], [-6.39, 7.49, 44.35], [-5.59, 5.16, 44.34], [-1.5, 9.68, 43.07], [-4.68, 8.47, 42.9], [-7.3, 4.18, 42.89], [-3.75, 5.2, 42.72], [-4.91, 10.42, 41.45], [-2.57, 11.19, 41.45], [-3.65, 3.4, 41.22], [-3.85, 7.01, 41.22], [-6.09, 8.13, 38.54], [-5.89, 4.52, 38.54], [-0.34, 10.07, 38.32], [-2.68, 9.3, 38.32], [-5.99, 6.32, 37.04], [-5.06, 3.05, 36.87], [-2.44, 7.36, 36.87], [-3.75, 10.81, 36.69], [-3.36, 4.04, 35.42], [-4.15, 6.37, 35.42], [-5.26, 9.82, 35.19], [-2.23, 11.79, 35.19], [0.05, 10.64, 32.5], [-2.98, 8.65, 32.52], [-6.39, 7.53, 32.27], [-5.6, 5.19, 32.32], [-1.49, 9.66, 31.02], [-4.66, 8.48, 30.85], [-7.32, 4.16, 30.94], [-3.8, 5.21, 30.66], [-4.86, 10.42, 29.4], [-2.53, 11.22, 29.46], [-3.67, 3.43, 29.13], [-3.89, 7.02, 29.15]], "relaxed_positions_A": [[-4.48, 4.5, 7.06], [-2.25, 6.71, 6.95], [-2.25, 6.73, 9.98], [-4.5, 4.47, 10.04], [-4.48, 4.48, 13.28], [-2.24, 6.72, 13.28], [-2.24, 6.72, 16.44], [-4.48, 4.48, 16.44], [-4.48, 4.48, 19.61], [-2.24, 6.72, 19.61], [-2.25, 6.71, 22.89], [-4.45, 4.47, 22.86], [-4.58, 4.49, 25.85], [-2.2, 6.69, 25.93], [-4.48, 8.98, 7.06], [-2.25, 11.19, 6.95], [-2.25, 11.21, 9.98], [-4.5, 8.95, 10.04], [-4.48, 8.96, 13.28], [-2.24, 11.2, 13.28], [-2.24, 11.2, 16.44], [-4.48, 8.96, 16.44], [-4.48, 8.96, 19.61], [-2.24, 11.2, 19.61], [-2.25, 11.19, 22.89], [-4.45, 8.96, 22.88], [-4.6, 8.96, 25.89], [-2.21, 11.19, 25.9], [0.0, 0.02, 7.06], [-6.73, 6.71, 6.95], [-6.73, 6.73, 9.98], [4.47, 8.95, 10.04], [0.0, 0.0, 13.28], [-6.72, 6.72, 13.28], [-6.72, 6.72, 16.44], [0.0, 0.0, 16.44], [0.0, 0.0, 19.61], [-6.72, 6.72, 19.61], [-6.73, 6.73, 22.9], [-4.45, 13.43, 22.86], [4.37, 8.95, 25.85], [-6.7, 6.73, 25.93], [0.0, 4.5, 7.06], [2.23, 6.71, 6.95], [2.23, 6.73, 9.98], [-0.02, 4.47, 10.04], [0.0, 4.48, 13.28], [2.24, 6.72, 13.28], [2.24, 6.72, 16.44], [0.0, 4.48, 16.44], [0.0, 4.48, 19.61], [2.24, 6.72, 19.61], [2.22, 6.72, 22.9], [0.03, 4.47, 22.81], [-0.11, 4.46, 25.81], [2.25, 6.72, 25.96], [0.0, 8.98, 7.06], [-2.25, 2.23, 6.95], [-2.25, 2.24, 9.98], [-0.02, 8.95, 10.04], [0.0, 8.96, 13.28], [-2.24, 2.24, 13.28], [-2.24, 2.24, 16.44], [0.0, 8.96, 16.44], [0.0, 8.96, 19.61], [-2.24, 2.24, 19.61], [-2.25, 2.23, 22.9], [0.03, 8.95, 22.84], [-0.11, 8.94, 25.85], [-2.21, 2.22, 25.94], [-1.62, 5.89, 50.65], [-1.38, 2.29, 50.65], [-4.81, 12.31, 50.39], [1.81, 7.07, 50.39], [-1.5, 4.09, 49.15], [-0.59, 0.82, 48.96], [2.06, 5.12, 48.96], [0.74, 8.57, 48.76], [-7.83, 6.28, 47.54], [0.35, 4.14, 47.53], [-0.77, 7.57, 47.27], [2.25, 9.58, 47.27], [-4.47, 12.91, 44.58], [1.47, 6.47, 44.58], [-1.9, 5.26, 44.35], [-1.11, 2.92, 44.35], [2.98, 7.45, 43.07], [-0.2, 6.24, 42.91], [-2.81, 1.94, 42.9], [0.73, 2.97, 42.73], [-0.43, 8.18, 41.45], [1.91, 8.96, 41.45], [-8.12, 5.65, 41.22], [0.64, 4.77, 41.23], [-1.61, 5.9, 38.55], [-1.41, 2.29, 38.55], [-4.81, 12.31, 38.33], [1.81, 7.07, 38.33], [-1.51, 4.09, 37.05], [-0.57, 0.82, 36.88], [2.04, 5.12, 36.87], [0.74, 8.57, 36.7], [-7.83, 6.28, 35.43], [0.34, 4.14, 35.42], [-0.78, 7.59, 35.19], [2.25, 9.55, 35.19], [-4.53, 12.91, 32.58], [1.42, 6.44, 32.45], [-1.9, 5.26, 32.22], [-1.12, 2.94, 32.23], [2.97, 7.46, 31.01], [-0.21, 6.22, 30.74], [-2.81, 1.93, 30.79], [0.75, 2.96, 30.64], [-0.42, 8.22, 29.34], [1.93, 8.95, 29.35], [-8.09, 5.58, 29.21], [0.68, 4.74, 29.1], [-6.1, 8.13, 50.65], [-5.86, 4.53, 50.65], [-0.33, 10.07, 50.39], [-2.67, 9.32, 50.39], [-5.98, 6.33, 49.15], [-5.07, 3.06, 48.96], [-2.42, 7.36, 48.96], [-3.74, 10.82, 48.76], [-3.35, 4.04, 47.54], [-4.14, 6.38, 47.53], [-5.25, 9.81, 47.27], [-2.23, 11.82, 47.27], [0.01, 10.67, 44.58], [-3.02, 8.71, 44.58], [-6.39, 7.5, 44.35], [-5.59, 5.16, 44.35], [-1.5, 9.69, 43.07], [-4.68, 8.48, 42.91], [-7.29, 4.18, 42.9], [-3.75, 5.21, 42.73], [-4.91, 10.43, 41.45], [-2.57, 11.2, 41.45], [-3.64, 3.41, 41.22], [-3.84, 7.01, 41.23], [-6.09, 8.14, 38.55], [-5.89, 4.53, 38.55], [-0.33, 10.07, 38.33], [-2.67, 9.31, 38.33], [-5.99, 6.33, 37.05], [-5.05, 3.06, 36.88], [-2.44, 7.37, 36.87], [-3.74, 10.81, 36.7], [-3.35, 4.04, 35.43], [-4.14, 6.38, 35.42], [-5.26, 9.83, 35.19], [-2.23, 11.79, 35.19], [0.06, 10.65, 32.51], [-2.99, 8.64, 32.54], [-6.4, 7.52, 32.3], [-5.59, 5.19, 32.33], [-1.48, 9.66, 31.05], [-4.68, 8.49, 30.87], [-7.31, 4.16, 30.95], [-3.79, 5.21, 30.66], [-4.87, 10.43, 29.42], [-2.54, 11.2, 29.48], [-3.66, 3.42, 29.14], [-3.9, 7.03, 29.17]], "largest_force_eV_per_A": 0.054}, "notes_on_the_results": {"warnings": ["Over the whole zone, and with spin–orbit coupling, HSE06 leaves SnTe next to no gap, so it has no band edges to line up.", "The comparison with measurements had no search of the whole zone, and took every spin–orbit shift from r²SCAN, so it doesn't test how the edges of GeAsSe are found here."], "why_null": "Values of hse06_gap_eV, bare_ionisation_energy_eV, bare_electron_affinity_eV, valence_offset_eV, conduction_offset_eV and alignment that aren't known to be sound are left out."}, "run_times": ["structure search with the learned potential PET-MAD and D3 (166 atoms): 283 s on 16 vCPUs (Intel Xeon).", "r²SCAN+rVV10 potentials and edges of a bulk crystal in our DFT code, 2 runs (2 to 24 atoms): 4 to 32 s each on 16 vCPUs (AMD EPYC, Intel Xeon).", "HSE06 band edges of a bulk crystal in our DFT code (2 atoms): 4 s on 16 vCPUs (AMD EPYC).", "HSE06 band edges of a bulk crystal in our DFT code (24 atoms): 33 s on 60 vCPUs (Intel Xeon).", "r²SCAN+rVV10 relaxation of a slab in our DFT code, 3 runs (70 to 166 atoms): 160 to 456 s each on 16 vCPUs (Intel Xeon).", "r²SCAN+rVV10 single point of a slab in our DFT code, 3 runs (70 to 166 atoms): 50 to 218 s each on 16 vCPUs (AMD EPYC, Intel Xeon).", "HSE06 band edges of SnTe, at listed points and over the zone, in our DFT code (2 atoms): 7 s on 16 vCPUs (AMD EPYC).", "HSE06 band edges of SnTe over the zone, without and with spin–orbit coupling, each started from r²SCAN, in our DFT code (2 atoms): 16 s on 16 vCPUs (Intel Xeon).", "HSE06 band edges of GeAsSe, at listed points and over the zone, in our DFT code (24 atoms): 42 s on 16 vCPUs (Intel Xeon)."]}